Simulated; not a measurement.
{"formula": "CuSb2F12", "space_group": "P-1", "property": "effective masses", "method": {"name": "r²SCAN+rVV10 without spin–orbit coupling or phonons, as the bare bands' conductivity masses, averaged over each edge's carriers at 300 K", "program": "The DFT code and BoltzTraP2 26.3.1", "known_error": "We have no test on magnets or on bands as narrow as its electrons' and holes', whose masses depend strongly on the functional, and whose real carriers often hop as small polarons."}, "notes": ["A carrier's mass is the harmonic mean over directions.", "The distance to the next band is the least at one k-point, among the states within 0.1 eV of the edge.", "The moments are held in their order, which a real crystal may have lost at 300 K. Another order, even of nearly the same energy, can halve or double a heavy mass.", "Values are capped at 50 mₑ. A heavier mass is only rough, and the interpolation's noise can make it far too light.", "The remaining notes are on the crystal's structure and ground state.", "Without a U, the gap in r²SCAN+rVV10 of a compound with moments on an open d shell can be several times too narrow.", "r²SCAN+rVV10 can choose the wrong magnetic order, or give one to a crystal that really has none."], "caution": "Some of these results are doubtful; see the notes after them.", "values": {"electron_mass_mₑ": "over 50", "electron_masses_by_direction_mₑ": {"at 8° from [1−10]": "over 50", "at 13° from [110]": "over 50", "at 2° from the normal to the ab plane": "over 50"}, "electron_mass_within_layers_mₑ": "over 50", "electron_density_of_states_mass_mₑ": 22, "effective_density_of_conduction_states_at_300_K_per_cm3": 2.5e+21, "distance_to_the_next_conduction_band_of_its_spin_eV": 2.16, "hole_mass_mₑ": 18, "hole_masses_by_direction_mₑ": {"along [1−10]": 6.1, "at 10° from the normal to the ab plane": "over 50", "at 10° from [110]": "over 50"}, "hole_mass_within_layers_mₑ": 12, "hole_density_of_states_mass_mₑ": 14, "effective_density_of_valence_states_at_300_K_per_cm3": 1.4e+21, "distance_to_the_next_valence_band_of_its_spin_eV": 0.81}, "structure": {"cell": {"a": 4.925, "b": 5.277, "c": 8.494, "alpha": 75.34, "beta": 88.61, "gamma": 63.9}, "sites": [["Cu", "1a", 0, 0, 0], ["Sb", "2i", 0.2257, 0.5126, 0.7313], ["F", "2i", 0.1914, 0.2591, 0.2783], ["F", "2i", 0.1915, 0.2524, 0.9382], ["F", "2i", 0.1945, 0.2552, 0.6271], ["F", "2i", 0.2644, 0.7372, 0.8751], ["F", "2i", 0.2952, 0.7491, 0.5501], ["F", "2i", 0.3502, 0.7251, 0.2062]], "relaxed_in": "r²SCAN+rVV10", "starting_structure": "a guess, made by putting other elements into another crystal's structure, and relaxing or resizing it with learned potentials"}, "ground_state": {"method": "r²SCAN+rVV10", "program": "dft", "energy_above_hull_meV_per_atom": 0, "magnetic_order": "antiferromagnetic"}, "notes_on_the_results": {"notes": ["Electrons: 55 mₑ at 8° from [1−10], 330 at 13° from [110] and 1400 at 2° from the normal to the ab plane, with a harmonic mean of 140. Within the layers the mass runs from 55 mₑ at 8° from [1−10] to 330 at 13° from [110], with a harmonic mean of 94. Their density-of-states mass, with all bands and valleys, is 21.6 mₑ. At the edge's own wavevector, the next band of its spin lies 2.79 eV higher. Among the states within 0.1 eV of the edge, that vertical distance falls to about 2.16 eV.", "Holes: 6.11 mₑ along [1−10], 300 at 10° from the normal to the ab plane and 4300 at 10° from [110], with a harmonic mean of 17.9. Within the layers the mass runs from 6.11 mₑ along [1−10] to 3100 at 4° from [110], with a harmonic mean of 12.2, or 10.9 with the heavier counted as 50. Their density-of-states mass, with all bands and valleys, is 14.4 mₑ. At the edge's own wavevector, the next band of its spin lies 0.82 eV lower. Among the states within 0.1 eV of the edge, that vertical distance falls to about 0.81 eV.", "The gap of these bands, 1.23 eV, is well under HSE06's, 4.72, but HSE06 can overstate the gaps of such compounds, so either may be the nearer.", "The magnetic cell is twice as large as the crystal's primitive cell. That folds the bands, so the next band can be the same one, brought from another wavevector."]}, "run_times": {"this_property": ["r²SCAN+rVV10 single point with band energies, 4 runs (30 atoms, 112 k-points, spin-polarised): from 46 s (bands at 82 k-points) to 2.2 min (bands at 320 k-points) on 16 vCPUs (AMD EPYC), summing to 6.0 min.", "BoltzTraP2, band interpolation and Boltzmann transport (30 atoms, 4 bands, 131 irreducible k-points): 3 s on 4 vCPUs (Intel Xeon).", "Together these used 97 vCPU-minutes."]}}